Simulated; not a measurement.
{"series": "Core-level shifts of the host's atoms around an interstitial guest next to an interstitial H in hafnon, HfSiO₄", "what_changes": "the guest and the charge, and with them at times the shape or the kind of site", "about": "These values are gathered from the members' own records, and the series may have further members that aren't given here. A pair of members is compared in the methods that have both. The methods disagree on it if two put it in opposite orders, each by more than any stated margin, and it's otherwise too close to tell if one is within that margin. Signs are counted likewise. A percentage is null where the mean size is within the margin. Agreement between methods doesn't show that they're right.", "quantities": [{"quantity": "the O 1s shift of any O that is bonded to H, or else of the defect's own O, or else of the one whose bonds it changes most, or if our count of bonds finds none, of the one within 5.5 Å that has the largest initial-state shift, against its own site in the perfect crystal (or, if it's on none, the mean of the sites), in eV", "methods_and_checks": ["Each is a ΔSCF shift in VASP, with a whole core hole, on r²SCAN's structure in a cell of 180 sites, and is positive for a higher binding energy. A small v is a vacancy. This method missed its lab check: r²SCAN's shifts of hosts' atoms were a mean 56% off those measured for the same bonds at surfaces, at interfaces and in films, mostly too large at charged defects and too small at neutral ones, and its shifts of guests were 89% off. That of Si–H in silicon had the wrong sign, and no metal's line was checked."], "members": [{"member": "H_i–H_i(-2)", "note": "The O is on or near a site of its own, 2.1 Å from the nearest part of the defect, and has 1 Si at 1.73 Å and 2 Hf at 2.08 to 2.10 Å. It was chosen for its initial-state shift.", "r²SCAN": -1.71, "HSE06": -1.72, "PBEsol": -1.61}, {"member": "H_i–H_i(0)", "note": "The O is on or near a site of its own, 1.9 Å from the nearest part of the defect, and has 1 Si at 1.62 Å and 2 Hf at 2.21 to 2.28 Å. It was chosen for its initial-state shift.", "r²SCAN": -0.4, "HSE06": -0.38, "PBEsol": -0.37}], "agreement": {"margin": 0.1, "all methods": {"on_each_member's_sign": {"agree": 2, "disagree": 0}, "on_each_pair's_order": {"agree": 1, "disagree": 0}}, "HSE06 against r²SCAN": {"on_each_member's_sign": {"agree": 2, "disagree": 0}, "on_each_pair's_order": {"agree": 1, "disagree": 0}, "mean_difference": 0.005, "mean_absolute_difference_as_percent_of_the_mean_size": 1.4, "mean_absolute_difference_in_changes_between_members_as_percent_of_their_mean_size": 2.3}, "PBEsol against r²SCAN": {"on_each_member's_sign": {"agree": 2, "disagree": 0}, "on_each_pair's_order": {"agree": 1, "disagree": 0}, "mean_difference": 0.065, "mean_absolute_difference_as_percent_of_the_mean_size": 6.2, "mean_absolute_difference_in_changes_between_members_as_percent_of_their_mean_size": 5.3}}}, {"quantity": "the Hf 4f shift of the defect's own Hf, or else of the one whose bonds it changes most, or if our count of bonds finds none, of the one within 5.5 Å that has the largest initial-state shift, against its own site in the perfect crystal (or, if it's on none, the mean of the sites), in eV", "methods_and_checks": ["Each is a ΔSCF shift in VASP, with a whole core hole, on r²SCAN's structure in a cell of 180 sites, and is positive for a higher binding energy. A small v is a vacancy. This method missed its lab check: r²SCAN's shifts of hosts' atoms were a mean 56% off those measured for the same bonds at surfaces, at interfaces and in films, mostly too large at charged defects and too small at neutral ones, and its shifts of guests were 89% off. That of Si–H in silicon had the wrong sign, and no metal's line was checked. In our tests on a few gas molecules, this PAW file for Hf, with its frozen core, made Hf 4f shifts from the HfO₂ molecule's line about 0.3 eV (19%) larger than all-electron ΔSCF's in PySCF."], "members": [{"member": "H_i–H_i(-2)", "note": "The Hf is on or near a site of its own, 2.9 Å from the nearest part of the defect, and has 8 O at 2.10 to 2.33 Å. It was chosen for its initial-state shift.", "r²SCAN": -0.95, "HSE06": -0.97, "PBEsol": -0.92}, {"member": "H_i–H_i(0)", "note": "The Hf is on or near a site of its own, 2.2 Å from the nearest part of the defect, and has 8 O at 2.12 to 2.26 Å and 2 H at 2.22 Å.", "r²SCAN": 0.16, "HSE06": 0.16, "PBEsol": 0.14}], "agreement": {"margin": 0.1, "all methods": {"on_each_member's_sign": {"agree": 2, "disagree": 0}, "on_each_pair's_order": {"agree": 1, "disagree": 0}}, "HSE06 against r²SCAN": {"on_each_member's_sign": {"agree": 2, "disagree": 0}, "on_each_pair's_order": {"agree": 1, "disagree": 0}, "mean_difference": -0.01, "mean_absolute_difference_as_percent_of_the_mean_size": 1.8, "mean_absolute_difference_in_changes_between_members_as_percent_of_their_mean_size": 1.8}, "PBEsol against r²SCAN": {"on_each_member's_sign": {"agree": 2, "disagree": 0}, "on_each_pair's_order": {"agree": 1, "disagree": 0}, "mean_difference": 0.005, "mean_absolute_difference_as_percent_of_the_mean_size": 4.5, "mean_absolute_difference_in_changes_between_members_as_percent_of_their_mean_size": 4.5}}}]}